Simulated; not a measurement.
{"formula": "TiNi12Si3", "space_group": "P4/mmm", "property": "orbital make-up of the electronic states", "method": {"name": "r²SCAN, with Löwdin's projections of the states", "program": "our DFT code", "known_error": "In our tests on 61 crystals, our DFT code and VASP agreed within 0.05 eV on a centre and 1 point on a share nine times in ten, but another choice of orbitals often changes a share by 10 to 60% of itself, and typically moves a centre by 0.1 eV, or by 0.3 for an early metal's d and 0.7 for a metal's p."}, "notes": ["Our DFT code projects the states on free atoms' orbitals, made orthogonal by Löwdin's method, and our own script averages over energy, so counts and shares are approximate.", "A shell's centre is the mean energy of the middle 80% of its filled states, over all its element's atoms, and its marks are the means around their 10% and 90% points. Its count includes its share of the bonds, so a formally empty shell has one too.", "Energies are from the Fermi level, and states are counted down to −12 eV, or −17 for Ti 3d and Si 3p. A shell may have gaps between its marks, so its centre is a mean and needn't be a level. Weight in a distant band can pull a mark far out, and the centre too.", "Densities of states are of both spins, and are converged to about 5%, except beside narrow peaks and in dips. Those at the Fermi level are averaged over about 0.1 eV, so beside a steep edge they take in its tail.", "The rest of the states lies in shells that aren't named, such as most elements' outer s, or in no orbital, as between the atoms. Most metals' empty p shells aren't projected on, so their neighbours' counts and shares take in part of that weight."], "values": {"filled_shells": {"Ti 3d": {"electrons_per_atom": 3.0, "centre_eV": -2.86, "lower_mark_eV": -4.8, "upper_mark_eV": -1.0}, "Ni 3d": {"electrons_per_atom": 8.9, "centre_eV": -2.17, "lower_mark_eV": -4.2, "upper_mark_eV": -0.7}, "Si 3p": {"electrons_per_atom": 3.0, "centre_eV": -5.11, "lower_mark_eV": -7.6, "upper_mark_eV": -2.3}}, "states_at_the_fermi_level_per_eV_per_atom": 0.46, "mean_states_per_eV_per_atom_in_ranges_from_the_fermi_level": {"−1.5 to 0 eV": 1.73, "−0.3 to 0 eV": 0.97, "0 to 0.3 eV": 0.22, "0 to 1.5 eV": 0.52}, "shares_at_the_fermi_level_percent": {"Ni 3d": 88, "Si 3p": 5, "Ti 3d": 2, "the rest": 6}, "states_at_the_fermi_level_per_eV_per_atom_of_its_element": {"Ti 3d": 0.13, "Ni 3d": 0.54, "Si 3p": 0.11}}, "structure": {"cell": {"a": 3.499, "c": 13.908}, "sites": [["Ti", "1a", 0, 0, 0], ["Ni", "1c", 0.5, 0.5, 0], ["Ni", "1d", 0.5, 0.5, 0.5], ["Ni", "2h", 0.5, 0.5, 0.2541], ["Ni", "4i", 0, 0.5, 0.1309], ["Ni", "4i", 0, 0.5, 0.3766], ["Si", "1b", 0, 0, 0.5], ["Si", "2g", 0, 0, 0.2534]], "relaxed_in": "r²SCAN", "starting_structure": "a guess, made by putting other elements into another crystal's structure, and relaxing or resizing it with learned potentials"}, "ground_state": {"method": "r²SCAN", "program": "our DFT code", "energy_above_hull_meV_per_atom": 5, "magnetic_order": "none"}, "notes_on_the_results": {"notes": ["Within 1.5 eV of the Fermi level the density of states, per eV and atom and averaged over about 0.1 eV, is highest (3.17) at −1.25 eV. It stays above half of that from −1.83 to −0.73 eV, which reaches beyond those 1.5 eV. Within 1.5 eV of the Fermi level it is lowest (0.18) at +0.20 eV."]}, "run_times": {"this_property": ["Our DFT code, r²SCAN single point with density of states (16 atoms, 300 k-points, 1,805-point k-mesh for the density of states): 30 s on 16 vCPUs (AMD EPYC)."]}}